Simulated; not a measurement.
{"material": "Fm-3m Na₂Te(111) on R-3 CaSnF₆(01-12)", "family": "junctions of semiconductors and insulators", "design": {"substrate": "CaSnF6", "film": "Na2Te", "fit": 1}, "method": "One abrupt interface between two stoichiometric slabs in vacuum, at 0 K, with the film strained to the substrate. Indices are on the axes of each space group's standard setting. Each crystal was relaxed beforehand in r²SCAN+rVV10 in VASP. The learned potential PET-MAD ranked its faces and endings, and with D3 chose the arrangement, and but for magnetic metals and some other magnets set the film's thinning and inner displacements and each slab's far face, which DFT holds as they are. r²SCAN+rVV10 in our DFT code (PAW, 480 eV, dipole correction) relaxed up to 6 Å on each side of the interface, and the same atoms of each slab alone, for up to three pairs of endings. The values are those of the pair with the highest work of separation less the cost of its two cuts, which is the potential's less what the bare slabs gain in DFT. Band edges are those of the unstrained bulk crystals in HSE06, plus any spin–orbit shift from r²SCAN in VASP, lined up by the atoms' potentials in each slab's middle, and followed to the interface along any field there.", "check_against_measurements": {"summary": "The valence offsets were compared with published measurements on 103 pairs, whatever face was measured, and the conduction offsets on 40, many of them derived from measured gaps. They were 0.91 and 0.93 eV off (root mean square). Half of the valence offsets were within 0.38 eV, but 19 missed by over 1 eV, and the worst by 3.9 eV. Sorted afterwards, those with a face that is said to be made neutral by a partly filled plane, or with a warning of a field, did no better than predicting no change, and those with a gap of over 6 eV were about 1.2 eV off. The work and the dipole are unchecked. About a fifth of the library was added after this comparison: most of its magnets, ordered alloys and semimetals, every crystal of over 24 atoms, and those with Pr, Nd or a noble gas.", "properties": {"valence offset": {"bar": "missed, with a mean error in a change of 0.92 eV, against a bar of 0.35 and 1.76 for predicting no change", "least_change_taken_as_resolved": "0.95 eV"}, "conduction offset": {"bar": "missed, with a mean error in a change of 0.70 eV, against a bar of 0.35 and 1.42 for predicting no change", "least_change_taken_as_resolved": "0.95 eV"}}}, "known_limit": "Our DFT code often warns that a k-mesh, which is shifted off Γ, lacks the crystal's symmetry. For 107 bulk crystals with that warning, the HSE06 gaps were within 0.1 eV of VASP's. Its effect on the slabs is untested.", "warnings": ["Nothing tests how far the two crystals would react in time, or whether this interface could be grown. Other faces, endings or oxygen contents can give very different values."], "caution": "Some of these results are doubtful; see the notes after them.", "substrate": {"formula": "CaSnF6", "space_group": "R-3", "lattice_lengths_A": [5.176, 5.176, 15.222], "face": "(01-12)", "cells_in_the_ending": 1, "outer_planes_before_relaxing": "F, F₂ at 1.2 Å, CaSn at 1.8 Å, F₂ at 2.4 Å (the cut goes through a plane of F₂, and leaves it partly filled, with F)", "on_the_relaxed_bare_face": "each element's outermost atom lies at a depth of 0.0 Å for F, 1.7 Å for Sn and 1.8 Å for Ca", "hse06_gap_eV": 7.97, "r2scan_rvv10_gap_without_spin_orbit_coupling_eV": 6.47, "spin_orbit_coupling_included": true, "bare_ionisation_energy_eV": 11.18, "bare_electron_affinity_eV": 3.21}, "film": {"formula": "Na2Te", "space_group": "Fm-3m", "lattice_lengths_A": [7.223, 7.223, 7.223], "face": "(111)", "cells_in_the_ending": 1, "outer_planes_before_relaxing": "Na, Te at 1.0 Å, Na at 2.1 Å", "on_the_relaxed_bare_face": "each element's outermost atom lies at a depth of 0.0 Å for Na and 0.8 Å for Te", "note": "The lattice lengths are the unstrained crystal's, and the bare levels the strained film's.", "hse06_gap_eV": 2.72, "r2scan_rvv10_gap_without_spin_orbit_coupling_eV": 2.66, "spin_orbit_coupling_included": true, "bare_ionisation_energy_eV": 4.42, "bare_electron_affinity_eV": 1.71}, "fit": "4 cells of Na₂Te(111) on 3 of CaSnF₆(01-12), with [10-1] along [2-1-10], in 91.4 Å² and 180 atoms; the film is strained by +1.3% and −0.2% in the plane and −0.3% along its normal", "values": {"valence_offset_eV": 6.59, "conduction_offset_eV": 1.33, "work_of_separation_J_per_m2": 0.27, "shortest_distance_across_A": 2.16, "interface_dipole_eV": -0.17, "alignment": "staggered (type II), with the lower conduction edge in CaSnF₆ and the higher valence edge in Na₂Te"}, "standard_errors": {}, "definitions": {"valence_offset_eV": "The film's valence edge less the substrate's.", "conduction_offset_eV": "The film's conduction edge less the substrate's.", "work_of_separation_J_per_m2": "The energy to part the interface into two relaxed slabs, with the film still strained.", "shortest_distance_across_A": "The shortest distance between an atom of the substrate and one of the film.", "interface_dipole_eV": "How far joining raises the film's levels against the substrate's, from where a common vacuum level puts them."}, "search": ["the learned potential PET-MAD, with D3's dispersion, relaxed 32 placings, and has a work of separation of 0.46 J/m² for this one", "CaSnF₆ ends, before relaxing and in one cell of its face, in F, F₂ at 1.2 Å, CaSn at 1.8 Å, F₂ at 2.4 Å (the cut goes through a plane of F₂, and leaves it partly filled, with F)", "Na₂Te ends, before relaxing and in one cell of its face, in Na, Te at 1.0 Å, Na at 2.1 Å"], "other_endings": [], "bonding": "shortest distance across 2.16 Å (Na–F, the film's atom first); contacts within 1.17 times their covalent radii and 0.7 Å of both atoms' shortest: Na–F 5.5 per nm² at 2.16–2.57 Å", "structure": {"cell_A": [[5.176, 0.0, 0.0], [0.0, 17.666, 0.0], [0.0, 0.0, 53.76]], "symbols": "F F F Ca Sn F F F F F F Ca Sn F F F F F F Ca Sn F F F F F F Ca Sn F F F F F F Ca Sn F F F F F F Ca Sn F F F F F F Ca Sn F F F F F F Ca Sn F F F F F F Ca Sn F F F F F F Ca Sn F F F F F F Ca Sn F F F F F F Ca Sn F F F F F F Ca Sn F F F F F F Ca Sn F F F F F F Ca Sn F F F Na Te Na Na Te Na Na Te Na Na Te Na Na Te Na Na Te Na Na Te Na Na Te Na Na Te Na Na Te Na Na Te Na Na Te Na Na Te Na Na Te Na Na Te Na Na Te Na Na Te Na Na Te Na Na Te Na Na Te Na", "substrate_atoms": 120, "positions_from_the_learned_potential_A": [[3.51, 17.63, 7.26], [1.76, 3.86, 8.38], [1.03, 0.7, 8.44], [0.06, 2.58, 9.07], [2.65, 5.56, 8.95], [4.18, 4.45, 9.57], [3.44, 1.38, 9.61], [1.89, 5.27, 10.76], [0.81, 2.3, 11.12], [4.38, 0.3, 12.3], [3.59, 3.02, 12.31], [2.59, 4.95, 12.89], [0.0, 2.01, 12.89], [1.6, 1.0, 13.48], [0.8, 3.71, 13.49], [4.38, 1.7, 14.68], [3.38, 4.59, 14.97], [1.79, 2.58, 16.16], [0.99, 5.29, 16.17], [0.0, 1.34, 16.76], [2.59, 4.28, 16.76], [4.18, 3.27, 17.34], [3.39, 0.1, 17.35], [1.79, 3.98, 18.54], [0.79, 0.97, 18.83], [4.38, 4.85, 20.02], [3.58, 1.68, 20.03], [2.59, 3.61, 20.62], [0.0, 0.67, 20.62], [1.57, 5.54, 21.27], [0.82, 2.34, 21.28], [4.37, 0.34, 22.43], [3.42, 3.04, 22.7], [1.76, 1.23, 24.17], [1.14, 4.01, 23.88], [5.1, 17.59, 24.45], [2.69, 2.96, 24.51], [4.19, 1.86, 25.25], [3.65, 4.66, 24.9], [2.0, 3.03, 26.32], [3.51, 5.85, 7.26], [1.76, 9.75, 8.38], [1.03, 6.58, 8.44], [0.06, 8.47, 9.07], [2.65, 11.45, 8.95], [4.18, 10.34, 9.57], [3.44, 7.27, 9.61], [1.89, 11.16, 10.76], [0.81, 8.19, 11.12], [4.38, 6.19, 12.3], [3.59, 8.91, 12.31], [2.59, 10.84, 12.89], [0.0, 7.9, 12.89], [1.6, 6.89, 13.48], [0.8, 9.6, 13.49], [4.38, 7.59, 14.68], [3.38, 10.48, 14.97], [1.79, 8.46, 16.16], [0.99, 11.18, 16.17], [0.0, 7.23, 16.76], [2.59, 10.17, 16.76], [4.18, 9.16, 17.34], [3.39, 5.99, 17.35], [1.79, 9.87, 18.54], [0.79, 6.86, 18.83], [4.38, 10.74, 20.02], [3.58, 7.57, 20.03], [2.59, 9.5, 20.62], [0.0, 6.56, 20.62], [1.48, 11.35, 21.35], [0.76, 8.3, 21.2], [4.4, 6.32, 22.44], [3.37, 9.61, 23.14], [1.87, 7.31, 23.45], [0.96, 9.78, 24.54], [0.25, 5.97, 24.37], [2.56, 8.66, 24.71], [4.21, 7.68, 25.11], [3.37, 10.2, 25.73], [1.63, 7.43, 25.97], [3.51, 11.74, 7.26], [1.76, 15.64, 8.38], [1.03, 12.47, 8.44], [0.06, 14.35, 9.07], [2.65, 17.33, 8.95], [4.18, 16.23, 9.57], [3.44, 13.16, 9.61], [1.89, 17.05, 10.76], [0.81, 14.08, 11.12], [4.38, 12.08, 12.3], [3.59, 14.8, 12.31], [2.59, 16.73, 12.89], [0.0, 13.78, 12.89], [1.6, 12.78, 13.48], [0.8, 15.49, 13.49], [4.38, 13.48, 14.68], [3.38, 16.36, 14.97], [1.79, 14.35, 16.16], [0.99, 17.07, 16.17], [0.0, 13.12, 16.76], [2.59, 16.06, 16.76], [4.18, 15.05, 17.34], [3.39, 11.88, 17.35], [1.79, 15.75, 18.54], [0.79, 12.75, 18.83], [4.38, 16.63, 20.02], [3.58, 13.46, 20.03], [2.59, 15.39, 20.62], [0.0, 12.45, 20.62], [1.57, 17.31, 21.26], [0.83, 14.1, 21.29], [4.2, 12.16, 22.32], [3.29, 14.78, 22.74], [1.42, 12.89, 24.0], [1.0, 15.77, 23.81], [4.79, 11.51, 24.27], [2.42, 14.56, 24.49], [3.83, 13.32, 25.13], [3.46, 16.16, 25.1], [1.43, 14.57, 26.16], [3.69, 2.13, 46.5], [1.11, 3.6, 45.65], [1.11, 0.65, 44.56], [1.1, 3.61, 42.49], [1.1, 0.65, 41.45], [3.69, 2.12, 40.42], [1.1, 0.65, 38.33], [3.69, 2.13, 37.29], [1.1, 3.6, 36.26], [3.69, 2.13, 34.17], [1.1, 3.6, 33.14], [1.07, 0.65, 31.97], [1.19, 3.57, 29.84], [1.0, 0.58, 28.83], [3.63, 2.2, 27.72], [1.11, 6.55, 46.5], [3.69, 8.02, 45.65], [3.7, 5.06, 44.56], [3.68, 8.02, 42.49], [3.69, 5.07, 41.45], [1.1, 6.54, 40.42], [3.69, 5.07, 38.33], [1.1, 6.54, 37.29], [3.69, 8.01, 36.26], [1.1, 6.54, 34.17], [3.69, 8.01, 33.14], [3.72, 5.05, 32.02], [3.73, 8.06, 29.99], [3.86, 5.13, 28.96], [1.29, 6.64, 28.06], [3.69, 10.96, 46.5], [1.11, 12.43, 45.65], [1.11, 9.48, 44.56], [1.1, 12.44, 42.49], [1.1, 9.49, 41.45], [3.69, 10.96, 40.42], [1.1, 9.49, 38.33], [3.69, 10.96, 37.29], [1.1, 12.43, 36.26], [3.69, 10.96, 34.17], [1.1, 12.43, 33.14], [1.11, 9.48, 32.08], [1.09, 12.41, 30.04], [1.1, 9.53, 29.03], [3.62, 10.93, 27.96], [1.11, 15.38, 46.5], [3.69, 16.85, 45.65], [3.7, 13.9, 44.56], [3.68, 16.86, 42.49], [3.69, 13.9, 41.45], [1.1, 15.37, 40.42], [3.69, 13.9, 38.33], [1.1, 15.37, 37.29], [3.69, 16.84, 36.26], [1.1, 15.38, 34.17], [3.69, 16.85, 33.14], [3.69, 13.9, 32.13], [3.62, 16.85, 29.91], [3.69, 13.83, 29.13], [1.07, 15.23, 28.16]], "relaxed_positions_A": [[3.51, 17.63, 7.26], [1.76, 3.86, 8.38], [1.03, 0.7, 8.44], [0.06, 2.58, 9.07], [2.65, 5.56, 8.95], [4.18, 4.45, 9.57], [3.44, 1.38, 9.61], [1.89, 5.27, 10.76], [0.81, 2.3, 11.12], [4.38, 0.3, 12.3], [3.59, 3.02, 12.31], [2.59, 4.95, 12.89], [0.0, 2.01, 12.89], [1.6, 1.0, 13.48], [0.8, 3.71, 13.49], [4.38, 1.7, 14.68], [3.38, 4.59, 14.97], [1.79, 2.58, 16.16], [0.99, 5.29, 16.17], [0.0, 1.34, 16.76], [2.59, 4.28, 16.76], [4.18, 3.27, 17.34], [3.39, 0.1, 17.35], [1.79, 3.98, 18.54], [0.79, 0.97, 18.83], [4.38, 4.85, 20.02], [3.58, 1.68, 20.03], [2.59, 3.61, 20.62], [0.0, 0.67, 20.62], [1.62, 5.57, 21.15], [0.81, 2.37, 21.19], [4.5, 0.33, 22.45], [3.43, 3.02, 22.62], [1.74, 1.27, 24.07], [1.15, 4.06, 23.72], [5.19, 17.61, 24.63], [2.67, 2.99, 24.43], [4.16, 1.9, 25.17], [3.63, 4.7, 24.76], [1.93, 3.11, 26.21], [3.51, 5.85, 7.26], [1.76, 9.75, 8.38], [1.03, 6.58, 8.44], [0.06, 8.47, 9.07], [2.65, 11.45, 8.95], [4.18, 10.34, 9.57], [3.44, 7.27, 9.61], [1.89, 11.16, 10.76], [0.81, 8.19, 11.12], [4.38, 6.19, 12.3], [3.59, 8.91, 12.31], [2.59, 10.84, 12.89], [0.0, 7.9, 12.89], [1.6, 6.89, 13.48], [0.8, 9.6, 13.49], [4.38, 7.59, 14.68], [3.38, 10.48, 14.97], [1.79, 8.46, 16.16], [0.99, 11.18, 16.17], [0.0, 7.23, 16.76], [2.59, 10.17, 16.76], [4.18, 9.16, 17.34], [3.39, 5.99, 17.35], [1.79, 9.87, 18.54], [0.79, 6.86, 18.83], [4.38, 10.74, 20.02], [3.58, 7.57, 20.03], [2.59, 9.5, 20.62], [0.0, 6.56, 20.62], [1.55, 11.4, 21.24], [0.74, 8.33, 21.12], [4.46, 6.29, 22.43], [3.27, 9.55, 23.01], [1.81, 7.31, 23.39], [0.92, 9.79, 24.44], [0.27, 5.96, 24.45], [2.52, 8.66, 24.64], [4.18, 7.71, 24.99], [3.35, 10.23, 25.6], [1.61, 7.39, 25.88], [3.51, 11.74, 7.26], [1.76, 15.64, 8.38], [1.03, 12.47, 8.44], [0.06, 14.35, 9.07], [2.65, 17.33, 8.95], [4.18, 16.23, 9.57], [3.44, 13.16, 9.61], [1.89, 17.05, 10.76], [0.81, 14.08, 11.12], [4.38, 12.08, 12.3], [3.59, 14.8, 12.31], [2.59, 16.73, 12.89], [0.0, 13.78, 12.89], [1.6, 12.78, 13.48], [0.8, 15.49, 13.49], [4.38, 13.48, 14.68], [3.38, 16.36, 14.97], [1.79, 14.35, 16.16], [0.99, 17.07, 16.17], [0.0, 13.12, 16.76], [2.59, 16.06, 16.76], [4.18, 15.05, 17.34], [3.39, 11.88, 17.35], [1.79, 15.75, 18.54], [0.79, 12.75, 18.83], [4.38, 16.63, 20.02], [3.58, 13.46, 20.03], [2.59, 15.39, 20.62], [0.0, 12.45, 20.62], [1.63, 17.35, 21.12], [0.8, 14.13, 21.22], [4.29, 12.11, 22.34], [3.26, 14.73, 22.67], [1.39, 12.95, 23.97], [1.04, 15.88, 23.65], [4.81, 11.58, 24.38], [2.38, 14.63, 24.43], [3.78, 13.41, 25.08], [3.46, 16.22, 24.98], [1.3, 14.76, 26.03], [3.69, 2.11, 46.36], [1.1, 3.58, 45.51], [1.11, 0.63, 44.41], [1.1, 3.59, 42.35], [1.1, 0.64, 41.31], [3.69, 2.11, 40.27], [1.1, 0.64, 38.19], [3.69, 2.11, 37.15], [1.1, 3.58, 36.11], [3.69, 2.11, 34.03], [1.1, 3.58, 32.99], [1.07, 0.61, 31.88], [1.16, 3.55, 29.79], [0.97, 0.57, 28.54], [3.57, 2.22, 27.66], [1.1, 6.53, 46.36], [3.69, 8.0, 45.51], [3.7, 5.05, 44.41], [3.68, 8.01, 42.35], [3.69, 5.05, 41.31], [1.1, 6.52, 40.27], [3.69, 5.05, 38.19], [1.1, 6.52, 37.15], [3.69, 7.99, 36.11], [1.1, 6.53, 34.03], [3.69, 8.0, 32.99], [3.71, 5.04, 31.93], [3.73, 8.04, 29.9], [3.84, 5.11, 28.79], [1.27, 6.61, 28.04], [3.69, 10.95, 46.36], [1.1, 12.41, 45.51], [1.11, 9.46, 44.41], [1.1, 12.42, 42.35], [1.1, 9.47, 41.31], [3.69, 10.94, 40.27], [1.1, 9.47, 38.19], [3.69, 10.94, 37.15], [1.1, 12.41, 36.11], [3.69, 10.94, 34.03], [1.1, 12.41, 32.99], [1.11, 9.47, 31.97], [1.07, 12.4, 29.95], [1.07, 9.53, 28.8], [3.61, 10.92, 27.95], [1.1, 15.36, 46.36], [3.69, 16.83, 45.51], [3.7, 13.88, 44.41], [3.68, 16.84, 42.35], [3.69, 13.88, 41.31], [1.1, 15.35, 40.27], [3.69, 13.89, 38.19], [1.1, 15.36, 37.15], [3.69, 16.83, 36.11], [1.1, 15.36, 34.03], [3.69, 16.83, 32.99], [3.69, 13.87, 32.0], [3.61, 16.84, 29.79], [3.66, 13.81, 28.94], [1.06, 15.2, 28.12]], "largest_force_eV_per_A": 0.076}, "notes_on_the_results": {"warnings": ["CaSnF₆'s bare levels, and so the dipole, are those of its partly filled plane, and may be far from a real surface's. So may the line-up, where the crystals hardly bond.", "The joined cell has rearranged, moving an atom of F in CaSnF₆ by 1.2 Å, and another search could end elsewhere.", "Alone, the slab of CaSnF₆ has rearranged, moving an atom of F by 1.5 Å. Its bare levels are that slab's, and the work is measured against it."]}, "run_times": ["structure search with the learned potential PET-MAD and D3 (180 atoms): 484 s on 16 vCPUs (AMD EPYC).", "r²SCAN+rVV10 potentials and edges of a bulk crystal in our DFT code, 2 runs (3 to 8 atoms): 5 to 6 s each on 16 vCPUs (AMD EPYC).", "HSE06 band edges of a bulk crystal in our DFT code, 2 runs (3 to 8 atoms): 6 to 7 s each on 16 vCPUs (AMD EPYC).", "r²SCAN+rVV10 relaxation of a slab in our DFT code, 3 runs (60 to 180 atoms): 36 to 935 s each on 16 vCPUs (AMD EPYC, Intel Xeon).", "r²SCAN+rVV10 single point of a slab in our DFT code, 3 runs (60 to 180 atoms): 50 to 307 s each on 16 vCPUs (AMD EPYC, Intel Xeon)."]}